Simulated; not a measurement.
{"material": "C2/m Ni₃Sn₄(001) on Fm-3m KH(100)", "family": "metals on semiconductors and insulators", "design": {"substrate": "KH", "film": "Ni3Sn4", "fit": 1}, "method": "One abrupt interface between two stoichiometric slabs in vacuum, at 0 K, with the film strained to the substrate. Indices are on the axes of each space group's standard setting. Each crystal was relaxed beforehand in r²SCAN+rVV10 in VASP. The learned potential PET-MAD ranked its faces and endings, and with D3 chose the arrangement, and but for magnetic metals and some other magnets set the film's thinning and inner displacements and each slab's far face, which DFT holds as they are. r²SCAN+rVV10 in our DFT code (PAW, 480 eV, dipole correction) relaxed up to 6 Å on each side of the interface, and the same atoms of each slab alone, for up to three pairs of endings. The values are those of the pair with the highest work of separation less the cost of its two cuts, which is the potential's less what the bare slabs gain in DFT. Band edges are those of the unstrained bulk crystals in HSE06, plus any spin–orbit shift from r²SCAN in VASP, lined up by the atoms' potentials in each slab's middle, and followed to the interface along any field there.", "check_against_measurements": {"summary": "The barriers were compared with published measurements on 249 pairs, whatever face was measured and with a pair's two barriers related by its measured gap, and were 0.45 eV off for electrons and 0.53 for holes (root mean square), with the largest misses on wide gaps. Their differences between two substrates under one metal beat predicting none, though for electrons only narrowly without the gaps of over 5 eV, but those between two metals on one substrate didn't: they were 0.44 eV off against 0.38, though 70% of those measured at 0.2 eV or more had the right sign. The works were compared with those of 62 pairs, mostly from liquid drops on ceramics or glass and then raised by 28% (the median by which the solid metals' calculated surface energies exceed their liquids' measured surface tensions), and were 0.76 J/m² too high on average, most of all on nitrides, SiC and diamond, and their differences were worse than predicting none (1.04 against 0.54 J/m²). The dipole is unchecked. Where two metals' barriers were calculated to differ by 0.65 eV or more, the measured difference was typically a third of that, so a ranking of metals is the calculation's, and may not hold in real contacts. The 25 electron barriers that were calculated at 0.6 eV or less, with 1.5 eV or more for holes, were 0.5 eV too low on average. About a fifth of the library was added after this comparison: most of its magnets, ordered alloys and semimetals, every crystal of over 24 atoms, and those with Pr, Nd or a noble gas. Eleven electron barriers with those metals, seven of them Cr's, were then 0.77 eV off, or 0.43 without Cr on BN, which was 2.2 eV too low. Three more were stopped unfinished.", "properties": {"electron barrier": {"bar": "missed, with an error in a change of substrate of 0.63 eV, against a bar of 0.40 and 1.31 for predicting no change", "least_change_taken_as_resolved": "0.65 eV"}, "hole barrier": {"bar": "missed, with an error in a change of substrate of 0.80 eV, against a bar of 0.40 and 1.71 for predicting no change", "least_change_taken_as_resolved": "0.8 eV"}}, "failed": {"a barrier's change between two metals on one substrate": "an error of 0.44 eV, against a bar of 0.40 and 0.38 for predicting no change", "work of separation": "an error in a change of 1.04 J/m², against a bar of 0.45 and 0.54 for predicting no change"}}, "known_limit": "Against measurements of liquid metals on crystals with a gap, this method's works of separation did worse than predicting no change. They are those of ideal, clean faces, and can be many times the measured ones, above all on diamond, SiC and nitrides. Our DFT code often warns that a k-mesh, which is shifted off Γ, lacks the crystal's symmetry. For 107 bulk crystals with that warning, the HSE06 gaps were within 0.1 eV of VASP's. Its effect on the slabs is untested.", "warnings": ["Nothing tests how far the two crystals would react in time, or whether this interface could be grown. Other faces, endings or oxygen contents can give very different values."], "caution": "Some of these results are doubtful; see the notes after them.", "substrate": {"formula": "KH", "space_group": "Fm-3m", "lattice_lengths_A": [5.623, 5.623, 5.623], "face": "(100)", "cells_in_the_ending": 1, "outer_planes_before_relaxing": "KH, KH at 2.8 Å", "on_the_relaxed_bare_face": "each element's outermost atom lies at a depth of 0.0 Å for K and 0.0 Å for H", "hse06_gap_eV": 4.51, "r2scan_rvv10_gap_without_spin_orbit_coupling_eV": 3.82, "spin_orbit_coupling_included": false, "bare_ionisation_energy_eV": 4.46, "bare_electron_affinity_eV": -0.05}, "film": {"formula": "Ni3Sn4", "space_group": "C2/m", "lattice_lengths_A": [12.135, 4.041, 5.201], "face": "(001)", "cells_in_the_ending": 1, "outer_planes_before_relaxing": "NiSn, Sn at 0.7 Å, Ni at 1.7 Å, Sn at 2.6 Å", "on_the_relaxed_bare_face": "each element's outermost atom lies at a depth of 0.0 Å for Sn and 0.1 Å for Ni", "note": "The lattice lengths are the unstrained crystal's, and the bare levels the strained film's.", "bare_work_function_eV": 4.44}, "fit": "2 cells of Ni₃Sn₄(001) on 3 of KH(100), with [010] along [011], in 47.4 Å² and 84 atoms; the film is strained by −1.6% and −1.7% in the plane and +1.7% along its normal", "values": {"electron_barrier_eV": 1.84, "hole_barrier_eV": 2.67, "work_of_separation_J_per_m2": 0.62, "shortest_distance_across_A": 1.57, "interface_dipole_eV": 2.65}, "standard_errors": {}, "definitions": {"electron_barrier_eV": "The substrate's conduction edge less the Fermi level.", "hole_barrier_eV": "The Fermi level less the substrate's valence edge.", "work_of_separation_J_per_m2": "The energy to part the interface into two relaxed slabs, with the film still strained.", "shortest_distance_across_A": "The shortest distance between an atom of the substrate and one of the film.", "interface_dipole_eV": "How far joining raises the film's levels against the substrate's, from where a common vacuum level puts them."}, "search": ["the learned potential PET-MAD, with D3's dispersion, relaxed 32 placings, and has a work of separation of 0.74 J/m² for this one", "KH ends, before relaxing and in one cell of its face, in KH, KH at 2.8 Å", "Ni₃Sn₄ ends, before relaxing and in one cell of its face, in NiSn, Sn at 0.7 Å, Ni at 1.7 Å, Sn at 2.6 Å"], "other_endings": [], "bonding": "shortest distance across 1.57 Å (Ni–H, the film's atom first); contacts within 1.17 times their covalent radii and 0.7 Å of both atoms' shortest: Ni–H 2.1 per nm² at 1.57 Å, Ni–K 2.1 per nm² at 3.20 Å, Sn–K 8.4 per nm² at 3.32–3.89 Å", "structure": {"cell_A": [[3.976, 0.0, 0.0], [0.0, 11.929, 0.0], [0.0, 0.0, 48.0]], "symbols": "K H K H K H K H K H K H K H K H K H K H K H K H K H K H K H K H K H K H K H K H K H Ni Sn Sn Ni Sn Sn Ni Ni Sn Sn Ni Sn Sn Ni Ni Sn Sn Ni Sn Sn Ni Ni Sn Sn Ni Sn Sn Ni Ni Sn Sn Ni Sn Sn Ni Ni Sn Sn Ni Sn Sn Ni", "substrate_atoms": 42, "positions_from_the_learned_potential_A": [[3.98, 3.98, 7.38], [1.98, 1.99, 7.43], [2.0, 2.0, 10.2], [3.97, 3.98, 10.19], [0.0, 0.0, 13.0], [1.99, 1.99, 13.0], [1.99, 1.99, 15.82], [3.98, 11.93, 15.82], [0.0, 0.0, 18.63], [1.99, 1.99, 18.63], [2.0, 1.96, 21.46], [0.01, 0.0, 21.38], [0.01, 11.83, 24.28], [2.0, 1.91, 24.09], [3.98, 7.95, 7.38], [1.98, 5.96, 7.43], [2.0, 5.97, 10.2], [3.97, 7.96, 10.19], [-0.0, 3.98, 13.0], [1.99, 5.96, 13.0], [1.99, 5.96, 15.82], [3.98, 3.98, 15.82], [-0.0, 3.98, 18.63], [1.99, 5.96, 18.63], [2.0, 5.94, 21.36], [0.01, 4.07, 21.61], [0.02, 3.63, 24.57], [2.02, 5.54, 25.61], [3.98, 11.93, 7.38], [1.98, 9.94, 7.43], [2.0, 9.95, 10.2], [3.97, 0.0, 10.19], [-0.0, 7.95, 13.0], [1.99, 9.94, 13.0], [1.99, 9.94, 15.82], [3.98, 7.95, 15.82], [-0.0, 7.95, 18.63], [1.99, 9.94, 18.63], [2.0, 9.99, 21.34], [0.0, 7.83, 21.49], [3.97, 8.21, 24.25], [1.98, 9.86, 23.93], [2.01, 7.31, 40.49], [0.02, 5.7, 40.62], [2.01, 2.92, 40.12], [2.01, 5.19, 39.04], [2.01, 7.53, 38.02], [0.02, 4.77, 37.48], [2.01, 3.09, 37.32], [0.02, 2.74, 35.66], [0.02, 6.99, 35.55], [2.01, 4.25, 34.9], [2.01, 6.53, 33.95], [0.02, 2.86, 32.99], [0.02, 6.08, 32.35], [2.01, 4.36, 32.23], [0.02, 4.02, 30.58], [2.01, 2.33, 30.41], [2.01, 5.54, 29.81], [2.01, 7.87, 28.89], [0.02, 4.19, 27.9], [0.02, 7.34, 27.43], [2.01, 5.74, 27.16], [0.02, 1.34, 40.49], [2.01, 11.66, 40.62], [0.02, 8.89, 40.12], [0.02, 11.15, 39.04], [0.02, 1.56, 38.02], [2.01, 10.74, 37.48], [0.02, 9.06, 37.32], [2.01, 8.71, 35.66], [2.01, 1.03, 35.55], [0.02, 10.21, 34.9], [0.02, 0.57, 33.95], [2.01, 8.82, 32.99], [2.01, 0.12, 32.35], [0.02, 10.32, 32.23], [2.01, 9.97, 30.57], [0.02, 8.29, 30.45], [0.02, 11.5, 29.89], [0.02, 1.89, 28.84], [2.01, 10.11, 27.72], [2.01, 1.36, 27.23], [0.03, 11.7, 27.43]], "relaxed_positions_A": [[3.98, 3.98, 7.38], [1.98, 1.99, 7.43], [2.0, 2.0, 10.2], [3.97, 3.98, 10.19], [0.0, 0.0, 13.0], [1.99, 1.99, 13.0], [1.99, 1.99, 15.82], [3.98, 11.93, 15.82], [0.0, 0.0, 18.63], [1.99, 1.99, 18.63], [1.99, 1.98, 21.45], [0.0, 0.01, 21.36], [0.01, 11.88, 24.3], [2.0, 1.96, 24.06], [3.98, 7.95, 7.38], [1.98, 5.96, 7.43], [2.0, 5.97, 10.2], [3.97, 7.96, 10.19], [0.0, 3.98, 13.0], [1.99, 5.96, 13.0], [1.99, 5.96, 15.82], [3.98, 3.98, 15.82], [0.0, 3.98, 18.63], [1.99, 5.96, 18.63], [1.99, 5.94, 21.39], [0.01, 4.08, 21.55], [0.01, 3.68, 24.63], [2.01, 5.63, 25.63], [3.98, 11.93, 7.38], [1.98, 9.94, 7.43], [2.0, 9.95, 10.2], [3.97, 0.0, 10.19], [0.0, 7.95, 13.0], [1.99, 9.94, 13.0], [1.99, 9.94, 15.82], [3.98, 7.95, 15.82], [0.0, 7.95, 18.63], [1.99, 9.94, 18.63], [1.99, 9.99, 21.35], [0.0, 7.85, 21.49], [3.97, 8.25, 24.26], [1.98, 9.91, 23.92], [2.01, 7.26, 40.54], [0.02, 5.65, 40.67], [2.01, 2.88, 40.18], [2.01, 5.14, 39.09], [2.01, 7.48, 38.08], [0.02, 4.73, 37.54], [2.01, 3.05, 37.38], [0.02, 2.7, 35.72], [0.03, 6.95, 35.6], [2.01, 4.2, 34.96], [2.01, 6.49, 34.01], [0.02, 2.81, 33.05], [0.02, 6.03, 32.41], [2.01, 4.31, 32.29], [0.02, 3.98, 30.62], [2.01, 2.3, 30.45], [2.01, 5.49, 29.84], [2.01, 7.83, 28.97], [0.03, 4.16, 27.95], [0.03, 7.36, 27.45], [2.01, 5.77, 27.19], [0.02, 1.3, 40.54], [2.01, 11.62, 40.67], [0.02, 8.84, 40.18], [0.02, 11.11, 39.09], [0.02, 1.52, 38.08], [2.01, 10.69, 37.54], [0.02, 9.01, 37.38], [2.01, 8.66, 35.72], [2.01, 0.98, 35.6], [0.02, 10.17, 34.96], [0.02, 0.52, 34.01], [2.01, 8.77, 33.05], [2.01, 0.07, 32.41], [0.02, 10.28, 32.29], [2.01, 9.92, 30.59], [0.03, 8.24, 30.51], [0.02, 11.45, 29.94], [0.02, 1.83, 28.9], [2.01, 10.1, 27.83], [2.01, 1.4, 27.3], [0.02, 11.69, 27.49]], "largest_force_eV_per_A": 0.022}, "notes_on_the_results": {"warnings": ["The joined cell has rearranged, moving an atom of H in KH by 1.4 Å, and another search could end elsewhere."]}, "run_times": ["structure search with the learned potential PET-MAD and D3 (84 atoms): 126 s on 16 vCPUs (AMD EPYC).", "r²SCAN+rVV10 potentials and edges of a bulk crystal in our DFT code (2 atoms): 6 s on 16 vCPUs (Intel Xeon).", "HSE06 band edges of a bulk crystal in our DFT code (2 atoms): 4 s on 16 vCPUs (AMD EPYC).", "r²SCAN+rVV10 relaxation of a slab in our DFT code, 3 runs (42 to 84 atoms): 16 to 166 s each on 16 vCPUs (AMD EPYC).", "r²SCAN+rVV10 single point of a slab in our DFT code, 3 runs (42 to 84 atoms): 25 to 206 s each on 16 vCPUs (AMD EPYC)."]}